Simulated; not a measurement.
{"series": "Selective deposition: Hf(NMe₂)₄ [tetrakis(dimethylamido)hafnium] on a layer of C₆H₆ [benzene] on each surface", "what_changes": "the surface", "about": "These values are gathered from the members' own records, and the series may have further members that aren't given here. A pair of members is compared in the methods that have both. The methods disagree on it if two put it in opposite orders, each by more than any stated margin, and it's otherwise too close to tell if one is within that margin. Signs are counted likewise. A percentage is null where the mean size is within the margin. Agreement between methods doesn't show that they're right.", "quantities": [{"quantity": "the whole precursor's adsorption energy on the full layer, in eV", "methods_and_checks": ["Plane-wave PAW DFT on slabs in the DFT code. Learned potentials proposed the structures, r²SCAN+rVV10 converged them, and any other method is a single point on those. Energies have no zero-point terms. Each member has the fastest of its searched reactions, by transition-state theory at 250 °C and 10 Pa, so the sort can change along the series. A product can fall back until its by-product leaves, or until a further step uses it up, which is assumed to take a second. An H atom that splits off an arriving molecule on a metal is assumed not to return. The layer is one packing in a small periodic cell, on an ideal slab, and a missing molecule repeats in every cell. A real layer has a range of gaps, and boundaries and dirt, and can spread aside to make room. A co-reactant can also change it, as by hydrolysing a silane's remaining ligands. So these numbers don't say whether a real film grows. No barrier in a layer has been checked against a measurement. Forty cases on layers were searched again, from another seed and with twice the effort. In r²SCAN+rVV10, 76 bound states moved by 0.06 eV on average (5% of the binding), and three were lower by 0.2 to 0.9 eV. 126 reactions' tops moved by 0.15 eV (13% of their mean distance from the gas's level): 12 were lower by 0.2 to 1.3 eV, and 14 higher by 0.2 to 1.0. So the fastest rate at 250 °C moved over a hundredfold on 17 of 75 faces. Both searches share their potentials and their rules for sites, and can miss the same path. These are calculated steps on ideal slabs, and no forecast of whether or where a film grows, even where the methods agree. A rule that we built on such steps called 22 of 50 published cases of selective deposition rightly (44%), where always saying “no selectivity” gets 25."], "members": [{"member": "bare Ru(0001)", "r²SCAN+rVV10": -0.85, "rev-vdW-DF2": -0.7, "optB88-vdW": -0.95}, {"member": "bare W(110)", "r²SCAN+rVV10": -0.96, "rev-vdW-DF2": -0.79, "optB88-vdW": -1.08}], "agreement": {"margin": 0.1, "all methods": {"on_each_member's_sign": {"agree": 2, "disagree": 0}, "on_each_pair's_order": {"agree": 0, "disagree": 0, "too_close_to_tell": 1}}, "rev-vdW-DF2 against r²SCAN+rVV10": {"on_each_member's_sign": {"agree": 2, "disagree": 0}, "on_each_pair's_order": {"agree": 0, "disagree": 0, "too_close_to_tell": 1}, "mean_difference": 0.16, "mean_absolute_difference_as_percent_of_the_mean_size": 17.7, "mean_absolute_difference_in_changes_between_members_as_percent_of_their_mean_size": 18.2}, "optB88-vdW against r²SCAN+rVV10": {"on_each_member's_sign": {"agree": 2, "disagree": 0}, "on_each_pair's_order": {"agree": 1, "disagree": 0}, "mean_difference": -0.11, "mean_absolute_difference_as_percent_of_the_mean_size": 12.2, "mean_absolute_difference_in_changes_between_members_as_percent_of_their_mean_size": 18.2}}}, {"quantity": "the energy of the fastest reaction's top on the full layer, from the reactants, in eV", "methods_and_checks": ["Plane-wave PAW DFT on slabs in the DFT code. Learned potentials proposed the structures, r²SCAN+rVV10 converged them, and any other method is a single point on those. Energies have no zero-point terms. Each member has the fastest of its searched reactions, by transition-state theory at 250 °C and 10 Pa, so the sort can change along the series. A product can fall back until its by-product leaves, or until a further step uses it up, which is assumed to take a second. An H atom that splits off an arriving molecule on a metal is assumed not to return. The layer is one packing in a small periodic cell, on an ideal slab, and a missing molecule repeats in every cell. A real layer has a range of gaps, and boundaries and dirt, and can spread aside to make room. A co-reactant can also change it, as by hydrolysing a silane's remaining ligands. So these numbers don't say whether a real film grows. No barrier in a layer has been checked against a measurement. Forty cases on layers were searched again, from another seed and with twice the effort. In r²SCAN+rVV10, 76 bound states moved by 0.06 eV on average (5% of the binding), and three were lower by 0.2 to 0.9 eV. 126 reactions' tops moved by 0.15 eV (13% of their mean distance from the gas's level): 12 were lower by 0.2 to 1.3 eV, and 14 higher by 0.2 to 1.0. So the fastest rate at 250 °C moved over a hundredfold on 17 of 75 faces. Both searches share their potentials and their rules for sites, and can miss the same path. These are calculated steps on ideal slabs, and no forecast of whether or where a film grows, even where the methods agree. A rule that we built on such steps called 22 of 50 published cases of selective deposition rightly (44%), where always saying “no selectivity” gets 25."], "members": [{"member": "bare Ru(0001)", "note": "Hf(NMe₂)₄ → C₈H₂₃HfN₄* + H*, by C–H scission. Somewhere on its path inhibitors have moved across the face, with no barrier calculated for that. Somewhere on its path other bonds changed too, or an inhibitor was pushed up.", "r²SCAN+rVV10": 0.95, "rev-vdW-DF2": 1.07, "optB88-vdW": 0.59}, {"member": "bare W(110)", "note": "Hf(NMe₂)₄ → C₈H₂₃HfN₄* + H*, by C–H scission. Its product has a HfC₈H₂₃N₄ with no bond to the face or the layer. Whether that would stay wasn't calculated.", "r²SCAN+rVV10": 0.68, "rev-vdW-DF2": 0.74, "optB88-vdW": 0.48}], "agreement": {"margin": 0.1, "all methods": {"on_each_member's_sign": {"agree": 2, "disagree": 0}, "on_each_pair's_order": {"agree": 1, "disagree": 0}}, "rev-vdW-DF2 against r²SCAN+rVV10": {"on_each_member's_sign": {"agree": 2, "disagree": 0}, "on_each_pair's_order": {"agree": 1, "disagree": 0}, "mean_difference": 0.09, "mean_absolute_difference_as_percent_of_the_mean_size": 11.0, "mean_absolute_difference_in_changes_between_members_as_percent_of_their_mean_size": 22.2}, "optB88-vdW against r²SCAN+rVV10": {"on_each_member's_sign": {"agree": 2, "disagree": 0}, "on_each_pair's_order": {"agree": 1, "disagree": 0}, "mean_difference": -0.28, "mean_absolute_difference_as_percent_of_the_mean_size": 34.4, "mean_absolute_difference_in_changes_between_members_as_percent_of_their_mean_size": 59.3}}}, {"quantity": "the whole precursor's adsorption energy on the layer with one molecule missing, in eV", "methods_and_checks": ["Plane-wave PAW DFT on slabs in the DFT code. Learned potentials proposed the structures, r²SCAN+rVV10 converged them, and any other method is a single point on those. Energies have no zero-point terms. Each member has the fastest of its searched reactions, by transition-state theory at 250 °C and 10 Pa, so the sort can change along the series. A product can fall back until its by-product leaves, or until a further step uses it up, which is assumed to take a second. An H atom that splits off an arriving molecule on a metal is assumed not to return. The layer is one packing in a small periodic cell, on an ideal slab, and a missing molecule repeats in every cell. A real layer has a range of gaps, and boundaries and dirt, and can spread aside to make room. A co-reactant can also change it, as by hydrolysing a silane's remaining ligands. So these numbers don't say whether a real film grows. No barrier in a layer has been checked against a measurement. Forty cases on layers were searched again, from another seed and with twice the effort. In r²SCAN+rVV10, 76 bound states moved by 0.06 eV on average (5% of the binding), and three were lower by 0.2 to 0.9 eV. 126 reactions' tops moved by 0.15 eV (13% of their mean distance from the gas's level): 12 were lower by 0.2 to 1.3 eV, and 14 higher by 0.2 to 1.0. So the fastest rate at 250 °C moved over a hundredfold on 17 of 75 faces. Both searches share their potentials and their rules for sites, and can miss the same path. These are calculated steps on ideal slabs, and no forecast of whether or where a film grows, even where the methods agree. A rule that we built on such steps called 22 of 50 published cases of selective deposition rightly (44%), where always saying “no selectivity” gets 25."], "members": [{"member": "bare Ru(0001)", "r²SCAN+rVV10": -1.09, "rev-vdW-DF2": -0.67, "optB88-vdW": -0.96}, {"member": "bare W(110)", "r²SCAN+rVV10": -1.32, "rev-vdW-DF2": -0.9, "optB88-vdW": -1.09}], "agreement": {"margin": 0.1, "all methods": {"on_each_member's_sign": {"agree": 2, "disagree": 0}, "on_each_pair's_order": {"agree": 1, "disagree": 0}}, "rev-vdW-DF2 against r²SCAN+rVV10": {"on_each_member's_sign": {"agree": 2, "disagree": 0}, "on_each_pair's_order": {"agree": 1, "disagree": 0}, "mean_difference": 0.42, "mean_absolute_difference_as_percent_of_the_mean_size": 34.9, "mean_absolute_difference_in_changes_between_members_as_percent_of_their_mean_size": 0.0}, "optB88-vdW against r²SCAN+rVV10": {"on_each_member's_sign": {"agree": 2, "disagree": 0}, "on_each_pair's_order": {"agree": 1, "disagree": 0}, "mean_difference": 0.18, "mean_absolute_difference_as_percent_of_the_mean_size": 14.9, "mean_absolute_difference_in_changes_between_members_as_percent_of_their_mean_size": 43.5}}}, {"quantity": "the energy of the fastest reaction's top on the layer with one molecule missing, from the reactants, in eV", "methods_and_checks": ["Plane-wave PAW DFT on slabs in the DFT code. Learned potentials proposed the structures, r²SCAN+rVV10 converged them, and any other method is a single point on those. Energies have no zero-point terms. Each member has the fastest of its searched reactions, by transition-state theory at 250 °C and 10 Pa, so the sort can change along the series. A product can fall back until its by-product leaves, or until a further step uses it up, which is assumed to take a second. An H atom that splits off an arriving molecule on a metal is assumed not to return. The layer is one packing in a small periodic cell, on an ideal slab, and a missing molecule repeats in every cell. A real layer has a range of gaps, and boundaries and dirt, and can spread aside to make room. A co-reactant can also change it, as by hydrolysing a silane's remaining ligands. So these numbers don't say whether a real film grows. No barrier in a layer has been checked against a measurement. Forty cases on layers were searched again, from another seed and with twice the effort. In r²SCAN+rVV10, 76 bound states moved by 0.06 eV on average (5% of the binding), and three were lower by 0.2 to 0.9 eV. 126 reactions' tops moved by 0.15 eV (13% of their mean distance from the gas's level): 12 were lower by 0.2 to 1.3 eV, and 14 higher by 0.2 to 1.0. So the fastest rate at 250 °C moved over a hundredfold on 17 of 75 faces. Both searches share their potentials and their rules for sites, and can miss the same path. These are calculated steps on ideal slabs, and no forecast of whether or where a film grows, even where the methods agree. A rule that we built on such steps called 22 of 50 published cases of selective deposition rightly (44%), where always saying “no selectivity” gets 25."], "members": [{"member": "bare Ru(0001)", "note": "Hf(NMe₂)₄ → C₈H₂₃HfN₄* + H*, by C–H scission. Somewhere on its path inhibitors have moved across the face, with no barrier calculated for that.", "r²SCAN+rVV10": -0.36, "rev-vdW-DF2": -0.11, "optB88-vdW": -0.26}, {"member": "bare W(110)", "note": "Hf(NMe₂)₄ → C₈H₂₃HfN₄* + H*, by C–H scission.", "r²SCAN+rVV10": -0.69, "rev-vdW-DF2": -0.39, "optB88-vdW": -0.6}], "agreement": {"margin": 0.1, "all methods": {"on_each_member's_sign": {"agree": 2, "disagree": 0}, "on_each_pair's_order": {"agree": 1, "disagree": 0}}, "rev-vdW-DF2 against r²SCAN+rVV10": {"on_each_member's_sign": {"agree": 2, "disagree": 0}, "on_each_pair's_order": {"agree": 1, "disagree": 0}, "mean_difference": 0.275, "mean_absolute_difference_as_percent_of_the_mean_size": 52.4, "mean_absolute_difference_in_changes_between_members_as_percent_of_their_mean_size": 15.2}, "optB88-vdW against r²SCAN+rVV10": {"on_each_member's_sign": {"agree": 2, "disagree": 0}, "on_each_pair's_order": {"agree": 1, "disagree": 0}, "mean_difference": 0.095, "mean_absolute_difference_as_percent_of_the_mean_size": 18.1, "mean_absolute_difference_in_changes_between_members_as_percent_of_their_mean_size": 3.0}}}]}